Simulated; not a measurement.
{"series": "Substitutional Mn at the 1/2⟨111⟩ screw dislocation in bcc elements", "what_changes": "the host", "about": "These values are gathered from the members' own records, and the series may have further members that aren't given here. A pair of members is compared in the methods that have both. The methods disagree on it if two put it in opposite orders, each by more than any stated margin, and it's otherwise too close to tell if one is within that margin. Signs are counted likewise. A percentage is null where the mean size is within the margin. Agreement between methods doesn't show that they're right.", "quantities": [{"quantity": "the binding energy at the best place found, in eV (positive for attraction)", "methods_and_checks": ["Plane-wave PAW DFT, on periodic arrays of dislocations 1 to 4 nm apart. PBEsol relaxed the structures, or RPBE those of Fe, Co and Ni, and the other methods are single points. This kind of calculation narrowly missed its check against measurements. r²SCAN gave 9 of 13 bindings within a factor of 1.5 (median error 18%), while H in Al, N in Fe, O in Ta and Ag in Al were 36 to 70% too weak. Differences between like cases had 13 of 16 signs right, but a median error of 53%, where 50% was allowed. That covers only the hosts Al, Fe, Ni, Cu, Ag, Ta and W."], "members": [{"member": "Fe", "note": "Its record lists doubts.", "RPBE": 0.15, "r²SCAN": 0.02}, {"member": "Nb", "note": "Its record lists doubts.", "PBEsol": 0.0, "r²SCAN": 0.0, "RPBE": 0.01}, {"member": "Mo", "PBEsol": 0.4, "r²SCAN": 0.37, "RPBE": 0.37}, {"member": "Ta", "PBEsol": 0.03, "r²SCAN": 0.04, "RPBE": 0.04}, {"member": "W", "PBEsol": 0.51, "r²SCAN": 0.49, "RPBE": 0.46}], "agreement": {"margin": 0.03, "r²SCAN against RPBE": {"on_each_member's_sign": {"agree": 3, "disagree": 0, "too_close_to_tell": 2}, "on_each_pair's_order": {"agree": 7, "disagree": 0, "too_close_to_tell": 3}, "mean_difference": -0.022, "mean_absolute_difference_as_percent_of_the_mean_size": 16.5, "mean_absolute_difference_in_changes_between_members_as_percent_of_their_mean_size": 26.8}, "PBEsol against RPBE": {"on_each_member's_sign": {"agree": 2, "disagree": 0, "too_close_to_tell": 2}, "on_each_pair's_order": {"agree": 5, "disagree": 0, "too_close_to_tell": 1}, "mean_difference": 0.015, "mean_absolute_difference_as_percent_of_the_mean_size": 11.4, "mean_absolute_difference_in_changes_between_members_as_percent_of_their_mean_size": 13.1}}}]}